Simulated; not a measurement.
{"property": "ideal shear strength", "host": "CdS", "host_structure": "wurtzite", "load": "shear on (1 0 -1 0) along [-1 2 -1 0]", "series": ["Ideal strengths of wurtzite CdS", "The ideal strength of wurtzite crystals in shear on (1 0 -1 0) along [-1 2 -1 0]"], "definition": "The crystal's (1 0 -1 0) planes, whose normal is z, are sheared evenly towards [-1 2 -1 0], which is x, with its atoms and the other five stresses relaxed. The ideal strength is the first peak of the true stress against the engineering strain, along a path that keeps the cell's periodicity and the symmetry that the load leaves. It is an upper bound for a crystal with no defects, and real ones usually fail far below it.", "method": "r²SCAN, PBEsol and RPBE each relaxed the crystal and followed its own path, in VASP 6.6.1 (a patched build), in a cell of 4 atoms with 1,152 k-points and Gaussian smearing of 0.1 eV. All values are from plane waves to 600 eV and the PAW datasets Cd_GW and S_h. Stresses were corrected for the basis's Pulay stress. An optimiser of ours relaxed whatever the load's symmetry leaves free, until what was left should change the stress by about 1% or 0.02 GPa, though a point, even the peak, can be some 6% high where the crystal is about to give way. The highest point was then nudged, within that symmetry, and relaxed again more tightly. A fall of under 2% or 0.03 GPa isn't counted as a peak. The peak is the highest calculated point, so its strain can be off by half a step, and its stress can be about 2% low. HSE06 is a single point at r²SCAN's peak, on 81 k-points. Its stress is the slope of its energy along that path, with r²SCAN's change to the finer mesh added, so it only estimates its own peak. The runs had no spin. r²SCAN's path was tested near its highest stress, and further back if it was unstable there. The test took the phonons by finite displacements (Phonopy), at the 8 wavevectors of a supercell of 32 atoms with 28 k-points, and long waves in every direction from the elastic constants under that stress. It misses instabilities at other wavevectors, and any that has healed by that strain. Wavevectors are in the conventional cell's reciprocal vectors. Gaps are those on the k-mesh. There is no spin–orbit coupling, zero-point motion or temperature.", "known_errors": "On the cases calculated so far, the main method missed its check against published measurements, most of them taken from abstracts or at second hand: a crystal's lowest limit in shear differed from the stress at an indenter's first pop-in by 38% (1.9 GPa) at the median of 22 crystals, and was the higher in 12, and the order was right in 83% of the pairs whose measurements differ by over 30%. In a sample of cases, a finer k-mesh with less smearing moved most peaks by under 1%, but several metals' by up to 7%. Where a curve pauses, the mesh can also decide whether that pause counts as the first peak, and so change the value severalfold. Single points in a second code, our DFT code, on the same structures gave most peak stresses within 2%, and all over 1 GPa within 6%. Where PBEsol's peak was estimated in the same way as HSE06's, as a test, it missed that functional's own by 1% at the median, but by over 10% in a few cases.", "peak_stress_GPa": {"r2SCAN": 2.64, "PBEsol": 2.75, "RPBE": 3.11, "HSE06": 3.25}, "agreement": "The methods span 0.61 GPa, or 21% of their mean size.", "strain_at_the_peak_percent": {"r2SCAN": 26.3, "PBEsol": 24.5, "RPBE": 29.8}, "how_the_path_ends": {"r2SCAN, PBEsol and RPBE": "The stress passes through a smooth peak."}, "earlier_instability": "In r²SCAN no tested phonon or long wave is clearly unstable at a strain of 24.5%, where the stress is 99% of its highest.", "peak_stress_over_modulus_under_this_load_r2SCAN": 0.161, "unstrained_crystal": {"space_group": "P6_3mc (186)", "conventional_cell_to_which_the_indices_refer": {"r2SCAN": {"a_ang": 4.162, "c_ang": 6.763, "gamma": 120.0}, "PBEsol": {"a_ang": 4.124, "c_ang": 6.712, "gamma": 120.0}, "RPBE": {"a_ang": 4.254, "c_ang": 6.921, "gamma": 120.0}}, "modulus_under_this_load_from_the_elastic_constants_r2SCAN_GPa": 16.4, "the_same_from_a_parabola_through_the_path's_first_three_points_r2SCAN_GPa": 16.6, "structure_r2SCAN": {"cell_ang": [[-2.081, 0.0, 3.604], [4.162, 0.0, 0.0], [0.0, 6.763, 0.0]], "atoms_ang": ["Cd 2.081 0.000 1.201", "Cd 0.000 3.382 2.403", "S 2.081 2.549 1.201", "S 0.000 5.931 2.403"]}}, "path_r2SCAN": {"columns": ["strain_percent", "stress_GPa", "energy_meV_per_atom", "volume_change_percent", "strain_along_z_percent", "the_Cd–S_bond_that_stretches_most_ang", "gap_eV"], "rows": ["0.0 | 0.0 | 0.0 | 0.0 | 0.0 | 2.543 | 1.62", "1.4 | 0.23 | 0.3 | 0.0 | 0.0 | 2.543 | 1.6", "3.5 | 0.57 | 1.6 | -0.1 | 0.1 | 2.544 | 1.56", "7.0 | 1.11 | 6.2 | -0.3 | 0.3 | 2.547 | 1.5", "10.5 | 1.59 | 13.7 | -0.6 | 0.8 | 2.552 | 1.45", "14.0 | 1.99 | 23.8 | -1.2 | 1.2 | 2.559 | 1.4", "17.5 | 2.3 | 35.8 | -1.9 | 1.8 | 2.568 | 1.37", "21.0 | 2.51 | 49.3 | -2.9 | 2.3 | 2.577 | 1.36", "24.5 | 2.63 | 63.7 | -4.0 | 2.7 | 2.588 | 1.35", "26.3 | 2.64 | 71.4 | -4.6 | 2.9 | 2.593 | 1.36", "28.0 | 2.63 | 78.3 | -5.2 | 3.1 | 2.599 | 1.36", "29.8 | 2.57 | 85.4 | -5.9 | 3.2 | 2.603 | 1.37", "31.5 | 2.47 | 92.3 | -6.6 | 3.4 | 2.607 | 1.38"]}, "tests_of_stability_r2SCAN": {"columns": ["strain_percent", "lowest_phonon", "stiffness_of_the_softest_long_wave_GPa"], "rows": ["24.5 | 0.90 THz at q = (0, 0.5, 0) | 2.2"]}, "path_PBEsol_strain_percent_and_stress_GPa": "0.0 0.0; 1.4 0.24; 3.5 0.58; 7.0 1.14; 10.5 1.64; 14.0 2.07; 17.5 2.4; 21.0 2.63; 24.5 2.75; 28.0 2.72; 31.5 2.53", "path_RPBE_strain_percent_and_stress_GPa": "0.0 0.0; 1.4 0.24; 3.5 0.59; 7.0 1.15; 10.5 1.67; 14.0 2.12; 17.5 2.5; 21.0 2.79; 24.5 2.99; 28.0 3.1; 29.8 3.11; 31.5 3.1; 35.0 2.96", "at_the_highest_stress_r2SCAN": {"space_group": "P2_1 (4)", "stresses_xx_yy_zz_yz_xz_xy_GPa_tension_positive": [0.0, 0.0, 0.0, 0.0, 2.64, 0.0], "bonds_in_the_cell_with_their_lengths_unstrained_and_here_ang": ["4 Cd–S: 2.54 to 2.59", "2 Cd–S: 2.54 to 2.54", "2 Cd–S: 2.55 to 2.53"], "structure": {"cell_ang": [[-1.019, 0.0, 3.71], [3.936, 0.0, 0.0], [0.0, 6.624, 0.0]], "atoms_ang": ["Cd 2.257 0.001 1.278", "Cd 0.660 3.314 2.432", "S 2.594 2.496 1.007", "S 0.324 5.808 2.703"]}}, "gaps_there_on_HSE06's_mesh_eV": {"HSE06": 1.88, "r2SCAN": 1.36}, "run_times": ["r²SCAN relaxation of the crystal, in VASP (4 atoms): 217 s on 16 vCPUs (AMD EPYC).", "r²SCAN relaxations along the path, in VASP, 3 runs (4 atoms): 344 to 1,288 s each on 16 vCPUs (AMD EPYC).", "HSE06 single point at the peak, in VASP (4 atoms): 383 s on 32 vCPUs (AMD EPYC).", "r²SCAN single point at the peak, in VASP (4 atoms): 28 s on 16 vCPUs (AMD EPYC).", "r²SCAN phonons and stiffness of the unstrained crystal, in VASP (32 atoms): 2,111 s on 32 vCPUs (AMD EPYC).", "r²SCAN phonons and stiffness of the strained crystal, in VASP (32 atoms): 2,962 s on 32 vCPUs (AMD EPYC).", "PBEsol relaxation of the crystal, in VASP (4 atoms): 63 s on 16 vCPUs (AMD EPYC).", "PBEsol relaxations along the path, in VASP (4 atoms): 894 s on 16 vCPUs (AMD EPYC).", "RPBE relaxation of the crystal, in VASP (4 atoms): 81 s on 16 vCPUs (AMD EPYC).", "RPBE relaxations along the path, in VASP (4 atoms): 1,288 s on 16 vCPUs (AMD EPYC)."]}